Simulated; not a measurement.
{"formula": "Mg7Al10", "space_group": "R-3m", "property": "orbital make-up of the electronic states", "method": {"name": "r²SCAN, with Löwdin's projections of the states", "program": "our DFT code", "known_error": "In our tests on 61 crystals, our DFT code and VASP agreed within 0.05 eV on a centre and 1 point on a share nine times in ten, but another choice of orbitals often changes a share by 10 to 60% of itself, and typically moves a centre by 0.1 eV, or by 0.3 for an early metal's d and 0.7 for a metal's p."}, "notes": ["Our DFT code projects the states on free atoms' orbitals, made orthogonal by Löwdin's method, and our own script averages over energy, so counts and shares are approximate.", "A shell's centre is the mean energy of the middle 80% of its filled states, over all its element's atoms, and its marks are the means around their 10% and 90% points. Its count includes its share of the bonds, so a formally empty shell has one too.", "Energies are from the Fermi level, and states are counted down to −17 eV. A shell may have gaps between its marks, so its centre is a mean and needn't be a level. Weight in a distant band can pull a mark far out, and the centre too.", "Densities of states are of both spins, and are converged to about 5%, except beside narrow peaks and in dips. Those at the Fermi level are averaged over about 0.1 eV, so beside a steep edge they take in its tail."], "caution": "Some of these results are doubtful; see the notes after them.", "values": {"filled_shells": {"Al 3p": {"electrons_per_atom": 2.7, "centre_eV": -3.54, "lower_mark_eV": -7.5, "upper_mark_eV": -0.8}}, "states_at_the_fermi_level_per_eV_per_atom": 0.36, "mean_states_per_eV_per_atom_in_ranges_from_the_fermi_level": {"−1.5 to 0 eV": 0.35, "−0.3 to 0 eV": 0.36, "0 to 0.3 eV": 0.36, "0 to 1.5 eV": 0.42}, "shares_at_the_fermi_level_percent": {"Al 3p": 51, "the rest": 49}, "states_at_the_fermi_level_per_eV_per_atom_of_its_element": {"Al 3p": 0.32}}, "structure": {"cell": {"a": 5.29, "c": 42.405}, "sites": [["Mg", "3a", 0, 0, 0], ["Mg", "6c", 0, 0, 0.139], ["Mg", "6c", 0, 0, 0.3753], ["Mg", "6c", 0, 0, 0.4476], ["Al", "6c", 0, 0, 0.2056], ["Al", "6c", 0, 0, 0.311], ["Al", "18h", 0.1643, 0.8357, 0.9251]], "relaxed_in": "r²SCAN", "starting_structure": "a guess, made by putting other elements into another crystal's structure, and relaxing or resizing it with learned potentials"}, "ground_state": {"method": "r²SCAN", "program": "our DFT code", "energy_above_hull_meV_per_atom": 85, "magnetic_order": "none"}, "notes_on_the_results": {"notes": ["Within 1.5 eV of the Fermi level the density of states, per eV and atom and averaged over about 0.1 eV, is highest (0.49) at +0.65 eV. Within 1.5 eV of the Fermi level it is lowest (0.29) at −0.40 eV.", "The rest of the states lies in shells that aren't named, such as most elements' outer s, or in no orbital, as between the atoms. At the Fermi level it is so large that the named shells are a poor description. Most metals' empty p shells aren't projected on, so their neighbours' counts and shares take in part of that weight."]}, "run_times": {"this_property": ["Our DFT code, r²SCAN single point with density of states (17 atoms, 8×8×8 k-mesh, 15×15×15 k-mesh for the density of states): 47 s on 16 vCPUs (AMD EPYC)."]}}